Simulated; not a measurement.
{"formula": "Sc2Ag4Zn5", "space_group": "Fmmm", "property": "plasma frequency and Fermi velocity", "method": {"name": "r²SCAN", "program": "The DFT code and BoltzTraP2 26.3.1", "known_error": "In our tests on 28 metals, its plasma frequencies missed the measured ones by 13% in the median and were mostly too high, most of all in the magnets Fe and FeSn, at 1.7 and 2.6 times the measured."}, "notes": ["BoltzTraP2 interpolated the bands from 3263 irreducible k-points. The sums over the Fermi surface are at 300 K, without spin–orbit coupling. The plasma frequency is Drude's, unscreened. All electrons are taken to have one mean free path λ, which isn't calculated. Correlations that make electrons heavier are left out."], "caution": "The crystal's structure or ground state is in some doubt; see the notes after the results.", "structure": {"cell": {"a": 5.172, "b": 8.694, "c": 17.648}, "sites": [["Sc", "8i", 0, 0, 0.3999], ["Ag", "16m", 0, 0.1639, 0.1301], ["Zn", "4a", 0, 0, 0], ["Zn", "8e", 0.25, 0.25, 0], ["Zn", "8f", 0.25, 0.25, 0.25]], "relaxed_in": "r²SCAN", "starting_structure": "a guess, made by putting other elements into a known structure and scaling its cell"}, "values": {"plasma_frequency_eV": 3.93, "rms_fermi_velocity_1e5_m_per_s": 4.3, "resistivity_times_mean_free_path_1e-16_ohm_m2": 15.2, "lowest_plasma_frequency_eV": 3.42, "highest_plasma_frequency_eV": 4.38, "resistivity_times_mean_free_path_along_best_axis_1e-16_ohm_m2": 13.2, "resistivity_times_mean_free_path_along_worst_axis_1e-16_ohm_m2": 19.0}, "ground_state": {"method": "r²SCAN", "program": "dft", "energy_above_hull_meV_per_atom": 94, "magnetic_order": "none"}, "notes_on_the_results": {"notes": ["The plasma frequency is 4.38 eV along c, 3.94 along a and 3.42 along b, with a root mean square of 3.93. On their own k-mesh, these sums have 0.58 states per eV and atom at the Fermi level.", "The resistivity times λ is 13.2 × 10⁻¹⁶ Ω m² along c, 14.6 along a and 19.0 along b, with a harmonic mean of 15.2.", "The remaining notes are on the crystal's structure and ground state.", "The crystal's relaxation moved far from the starting structure."]}, "run_times": {"this_property": ["r²SCAN single point with band energies, 11 runs (11 atoms, 256 k-points): from 9 s (bands at 77 k-points) to 43 s (bands at 1,240 k-points) on 16 vCPUs (AMD EPYC), summing to 4.4 min.", "BoltzTraP2, band interpolation and Boltzmann transport, 4 runs (11 atoms): from 6 s (6 bands, 77 irreducible k-points) to 12 s (7 bands, 1,240 irreducible k-points) on 4 vCPUs (Intel Xeon), summing to 35 s.", "BoltzTraP2, band interpolation and Boltzmann transport (11 atoms, 7 bands, 3,263 irreducible k-points): 3.2 min on 32 vCPUs (AMD EPYC).", "Together these used 2.9 vCPU-hours."]}}